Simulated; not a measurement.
{"property": "migration barrier, by several methods", "host": "LiCl", "host_structure": "rock-salt", "defect": "vacancy of Li", "charge": -1, "unpaired_electrons": 0, "definition": "One hop of an atom of Li into the fully charged vacancy, over the shortest distance between two sites of that element (in r²SCAN's perfect crystal, 3.61 Å), counted from the lower of its two ends. It had one elastic band, and no other path or form was sought, so it needn't be the barrier to long-range diffusion. That charge needn't be the stable one.", "in_every_method": "The structures are r²SCAN's, in fixed supercells on the host's r²SCAN lattice, and the other methods' values are at those. A method shares the doubts of those that it builds on. There is no zero-point, thermal or spin–orbit term, and the two functionals have no added dispersion term. The supercells have no spin polarisation. A charged cell has a uniform background, and no correction, which would nearly cancel in a barrier.", "check_against_measurements": "The measured barriers were in cubic halides, LiH, MgO and SrTiO₃, and all but one were under 1 eV, so they say little of other oxides, nitrides or higher charges, whose errors may be several times as large.", "methods": [{"method": "r²SCAN", "program": "dft", "how": "Plane-wave PAW DFT at 520 eV, in 216 sites. The structures were relaxed with Γ alone, and the value is from single points with one mean-value k-point.", "known_error": "It missed 18 measured barriers of vacancies in simple salts and oxides by 0.10 eV on average (at worst 0.34 too low).", "barrier_eV": 0.44, "energies_of_the_band's_images_as_relaxed_eV": [0.0, 0.17, 0.42, 0.44, 0.36, 0.12, 0.0]}, {"method": "HSE06", "program": "dft", "how": "r²SCAN's value, plus the change from r²SCAN to HSE06 in self-consistent single points, in 64 sites at 520 eV with one mean-value k-point.", "known_error": "It missed 18 measured barriers of vacancies in simple salts and oxides by 0.12 eV on average (at worst 0.38 too low).", "barrier_eV": 0.38}, {"method": "RPA+ on r²SCAN's orbitals", "program": "dft", "how": "r²SCAN's value, plus the change from r²SCAN to exact exchange with random-phase correlation and a local short-range correction, evaluated once on r²SCAN's orbitals. That is for the whole cell of 64 sites at 500 eV, without the cores' correlation, at the one k-point (½, ½, 0).", "known_error": "It missed 18 measured barriers of vacancies in simple salts and oxides by 0.09 eV on average (at worst 0.33 too low). Another k-point moved its change by up to 0.24 eV in a test with a small gap, and by 0.03 or less in four others.", "barrier_eV": 0.43, "each_run_with_its_scf": ["4.8 minutes on 32 vCPUs, with 11 GiB", "4.3 minutes on 32 vCPUs, with 11 GiB"]}, {"method": "RPA+ on HSE06's orbitals", "program": "dft", "how": "HSE06's value, plus the change from HSE06 to exact exchange with random-phase correlation and a local short-range correction, evaluated once on HSE06's orbitals. That is for the whole cell of 64 sites at 500 eV, without the cores' correlation, at the one k-point (½, ½, 0).", "known_error": "It missed 18 measured barriers of vacancies in simple salts and oxides by 0.09 eV on average (at worst 0.34 too low). Other k-points moved its change by up to 0.05 eV in five hops in Si and Ge.", "barrier_eV": 0.43, "each_run_with_its_scf": ["4.6 minutes on 32 vCPUs, with 12 GiB", "4.7 minutes on 32 vCPUs, with 12 GiB"]}, {"method": "CCSD(T) embedded in RPA+", "program": "dft", "how": "The value in RPA+ on HSE06's orbitals, plus the change when coupled cluster with singles, doubles and perturbative triples replaces it for 62 electrons on and around 3 Li and 7 Cl, in the same cell and at the same k-point. It keeps about 8 to 11 virtual natural orbitals for each occupied one, with an MP2 correction for more. The rest of the crystal stays in RPA+.", "known_error": "It missed 18 measured barriers of vacancies in simple salts and oxides by 0.09 eV on average (at worst 0.34 too low). A larger region or more virtual orbitals moved it by up to 0.03 eV in five simple closed-shell hops.", "barrier_eV": 0.43, "each_run_with_its_scf_and_rpa": ["23.3 minutes on 32 vCPUs, with 40 GiB", "25.6 minutes on 32 vCPUs, with 42 GiB"]}], "warnings_in_those_runs": {"correlation_precision": "With these settings, the correlated method runs partly below double precision."}, "structures": {"about": "r²SCAN's places in the smaller cell, in Å, of the atoms near the change, at the minimum and then at the saddle, where like atoms are paired by nearness. A star marks CCSD(T)'s region.", "unit_cell_ang": [[5.112, 0.0, 0.0], [0.0, 5.112, 0.0], [0.0, 0.0, 5.112]], "supercell_ang": [[10.224, 0.0, 0.0], [0.0, 10.224, 0.0], [0.0, 0.0, 10.224]], "atoms": ["Li* 0.00 0.00 0.00 → 0.70 1.37 1.37", "Cl* 0.00 -0.16 2.49 → -0.03 -0.26 2.66", "Cl* 0.00 2.49 -0.16 → -0.03 2.66 -0.26", "Cl* 2.65 2.49 2.49 → 2.55 2.44 2.44", "Cl* 2.56 -0.07 -0.07 → 2.52 0.01 0.01", "Cl* -2.56 -0.07 -0.07 → -2.64 -0.06 -0.06", "Cl* 0.00 -2.62 -0.09 → -0.01 -2.69 -0.08", "Cl* 0.00 -0.09 -2.63 → -0.01 -0.08 -2.70", "Li* 2.49 0.00 2.49 → 2.68 -0.21 2.60", "Li* 2.49 2.49 0.00 → 2.68 2.60 -0.22"]}, "run_times": ["r²SCAN relaxation of the crystal, in the DFT code (8 atoms): 13 s on 16 vCPUs (AMD EPYC).", "r²SCAN relaxation, in the DFT code, 4 runs (63 to 215 atoms): 9 to 28 s each on 16 vCPUs (AMD EPYC).", "r²SCAN elastic band, in the DFT code, 2 runs (63 to 215 atoms): 35 to 97 s each on 32 vCPUs (AMD EPYC).", "r²SCAN single point, in the DFT code, 4 runs (63 to 215 atoms): 7 to 27 s each on 16 vCPUs (AMD EPYC).", "HSE06 single point, in the DFT code, 2 runs (63 atoms): 23 to 25 s each on 16 vCPUs (AMD EPYC).", "RPA+ single point on r²SCAN's orbitals, in the DFT code, 2 runs (63 atoms): 261 to 287 s each on 32 vCPUs (AMD EPYC).", "RPA+ single point on HSE06's orbitals, in the DFT code, 2 runs (63 atoms): 276 to 286 s each on 32 vCPUs (AMD EPYC).", "CCSD(T) within RPA+ single point on HSE06's orbitals, in the DFT code, 2 runs (63 atoms): 1,397 to 1,537 s each on 32 vCPUs (AMD EPYC)."]}